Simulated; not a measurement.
{"formula": "Na8GeP4", "space_group": "Fd-3m", "property": "orbital make-up of the electronic states", "method": {"name": "r²SCAN, with Löwdin's projections of the states", "program": "our DFT code", "known_error": "In our tests on 61 crystals, our DFT code and VASP agreed within 0.05 eV on a centre and 1 point on a share nine times in ten, but another choice of orbitals often changes a share by 10 to 60% of itself, and typically moves a centre by 0.1 eV, or by 0.3 for an early metal's d and 0.7 for a metal's p."}, "notes": ["Our DFT code projects the states on free atoms' orbitals, made orthogonal by Löwdin's method, and our own script averages over energy, so counts and shares are approximate.", "A shell's centre is the mean energy of the middle 80% of its filled states, over all its element's atoms, and its marks are the means around their 10% and 90% points. Its count includes its share of the bonds, so a formally empty shell has one too.", "Energies are from the valence-band top, and states are counted down to −17 eV. A shell may have gaps between its marks, so its centre is a mean and needn't be a level. Weight in a distant band can pull a mark far out, and the centre too.", "The shares of the highest filled and the lowest empty state are means over any states that are degenerate with them. Those within 0.3 eV can differ, since a flatter band nearby can outweigh that state."], "caution": "Some of these results are doubtful; see the notes after them.", "structure": {"origin_choice": 2, "cell": {"a": 13.375}, "sites": [["Na", "16c", 0, 0, 0], ["Na", "48f", 0.4, 0.125, 0.125], ["Ge", "8a", 0.125, 0.125, 0.125], ["P", "32e", 0.2288, 0.2288, 0.2288]], "relaxed_in": "r²SCAN", "starting_structure": "a guess, made by putting other elements into another crystal's structure, and relaxing or resizing it with learned potentials"}, "values": {"filled_shells": {"Ge 4s": {"electrons_per_atom": 1.3, "centre_eV": -9.06, "lower_mark_eV": -11.3, "upper_mark_eV": -5.8}, "Ge 4p": {"electrons_per_atom": 2.6, "centre_eV": null, "lower_mark_eV": null, "upper_mark_eV": -2.3}, "P 3p": {"electrons_per_atom": 4.5, "centre_eV": -1.17, "lower_mark_eV": -3.2, "upper_mark_eV": -0.1}}, "shares_within_0.3_eV_of_the_valence_band_top_percent": {"P 3p": 95, "the rest": 5}, "shares_within_0.3_eV_of_the_conduction_band_bottom_percent": {"P 3p": 23, "Ge 4s": 14, "the rest": 62}, "shares_of_the_highest_filled_state_percent": {"P 3p": 97, "the rest": 3}, "shares_of_the_lowest_empty_state_percent": {"Ge 4s": 14, "P 3p": 13, "the rest": 73}}, "ground_state": {"method": "r²SCAN", "program": "our DFT code", "energy_above_hull_meV_per_atom": 0, "magnetic_order": "none"}, "notes_on_the_results": {"notes": ["Part of Ge 4p lies far down, among the s bands, which pull its lower mark down to −9.0 eV, and can pull its centre too, which comes out at −4.62 eV, so neither is given as a value.", "The rest of the states lies in shells that aren't named, such as most elements' outer s, or in no orbital, as between the atoms. At the conduction-band bottom it is so large that the named shells are a poor description. Most metals' empty p shells aren't projected on, so their neighbours' counts and shares take in part of that weight.", "The remaining notes are on the crystal's structure and ground state.", "At its size, the gap in r²SCAN is typically 20 to 40% too narrow, by our tests, and can be under half the real one."]}, "run_times": {"this_property": ["Our DFT code, r²SCAN single point with density of states (26 atoms, 4×4×4 k-mesh, 7×7×7 k-mesh for the density of states): 18 s on 16 vCPUs (Intel Xeon)."]}}